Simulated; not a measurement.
{"series": "Paramagnetic pairs with F on a site of O in quartz-type GeO₂, at the charge 0", "what_changes": "its partner (a small v is a vacancy)", "about": "These values are gathered from the members' own records, and the series may have further members that aren't given here. A pair of members is compared in the methods that have both. The methods disagree on it if two put it in opposite orders, each by more than any stated margin, and it's otherwise too close to tell if one is within that margin. Signs are counted likewise. A percentage is null where the mean size is within the margin. Agreement between methods doesn't show that they're right.", "quantities": [{"quantity": "the principal hyperfine coupling of ⁷³Ge, for the shell and along the axis where it's largest in HSE06, in MHz", "methods_and_checks": ["These are calculated by DFT in VASP, in HSE06, a dielectric-dependent PBE0, r²SCAN and PBEsol, all at HSE06's static structure, with no spin–orbit coupling. Even in the hybrids, a small isotropic part can be off by tens of per cent or more for that reason, as each record's tests on radicals show. Each cell has one k-point. For the same spin density a coupling goes as 1/S. Against measured couplings, HSE06's median error in size was 7% for nuclei other than transition-metal guests' own, which passed our check, and 39% for those, which missed it: d³ and d⁵ ions were too small, and the d⁷ and d⁸ ions of Co, Ni and Cu too large."], "members": [{"member": "Hf_Ge, S = 1/2", "note": "never the lowest charge", "HSE06": -576.0, "DD-PBE0": -588.0, "r²SCAN": -568.0, "PBEsol": -530.0}, {"member": "Si_Ge, S = 1/2", "note": "never the lowest charge", "HSE06": -809.0, "DD-PBE0": -830.0, "r²SCAN": -785.0, "PBEsol": -714.0}, {"member": "v_Ge, S = 1/2", "HSE06": 27.0, "DD-PBE0": 27.8, "r²SCAN": 27.3, "PBEsol": 26.1}, {"member": "v_O, S = 1/2", "note": "never the lowest charge", "HSE06": -564.0, "DD-PBE0": -577.0, "r²SCAN": -554.0, "PBEsol": -523.0}], "agreement": {"margin": 1.0, "all methods": {"on_each_member's_sign": {"agree": 4, "disagree": 0}, "on_each_pair's_order": {"agree": 6, "disagree": 0}}, "DD-PBE0 against HSE06": {"on_each_member's_sign": {"agree": 4, "disagree": 0}, "on_each_pair's_order": {"agree": 6, "disagree": 0}, "mean_difference": -11.3, "mean_absolute_difference_as_percent_of_the_mean_size": 2.4, "mean_absolute_difference_in_changes_between_members_as_percent_of_their_mean_size": 2.6}, "r²SCAN against HSE06": {"on_each_member's_sign": {"agree": 4, "disagree": 0}, "on_each_pair's_order": {"agree": 6, "disagree": 0}, "mean_difference": 10.6, "mean_absolute_difference_as_percent_of_the_mean_size": 2.1, "mean_absolute_difference_in_changes_between_members_as_percent_of_their_mean_size": 2.9}, "PBEsol against HSE06": {"on_each_member's_sign": {"agree": 4, "disagree": 0}, "on_each_pair's_order": {"agree": 6, "disagree": 0}, "mean_difference": 45.3, "mean_absolute_difference_as_percent_of_the_mean_size": 9.3, "mean_absolute_difference_in_changes_between_members_as_percent_of_their_mean_size": 11.6}}}, {"quantity": "the principal hyperfine coupling of ¹⁷O, for the shell and along the axis where it's largest in HSE06, in MHz", "methods_and_checks": ["These are calculated by DFT in VASP, in HSE06, a dielectric-dependent PBE0, r²SCAN and PBEsol, all at HSE06's static structure, with no spin–orbit coupling. Even in the hybrids, a small isotropic part can be off by tens of per cent or more for that reason, as each record's tests on radicals show. Each cell has one k-point. For the same spin density a coupling goes as 1/S. Against measured couplings, HSE06's median error in size was 7% for nuclei other than transition-metal guests' own, which passed our check, and 39% for those, which missed it: d³ and d⁵ ions were too small, and the d⁷ and d⁸ ions of Co, Ni and Cu too large."], "members": [{"member": "Hf_Ge, S = 1/2", "note": "never the lowest charge", "HSE06": -114.0, "DD-PBE0": -116.0, "r²SCAN": -123.0, "PBEsol": -109.0}, {"member": "Si_Ge, S = 1/2", "note": "never the lowest charge", "HSE06": -123.0, "DD-PBE0": -124.0, "r²SCAN": -128.0, "PBEsol": -119.0}, {"member": "v_Ge, S = 1/2", "HSE06": -313.0, "DD-PBE0": -321.0, "r²SCAN": -363.0, "PBEsol": -244.0}, {"member": "v_O, S = 1/2", "note": "never the lowest charge", "HSE06": -83.0, "DD-PBE0": -83.7, "r²SCAN": -87.3, "PBEsol": -81.7}], "agreement": {"margin": 1.0, "all methods": {"on_each_member's_sign": {"agree": 4, "disagree": 0}, "on_each_pair's_order": {"agree": 6, "disagree": 0}}, "DD-PBE0 against HSE06": {"on_each_member's_sign": {"agree": 4, "disagree": 0}, "on_each_pair's_order": {"agree": 6, "disagree": 0}, "mean_difference": -2.93, "mean_absolute_difference_as_percent_of_the_mean_size": 1.8, "mean_absolute_difference_in_changes_between_members_as_percent_of_their_mean_size": 3.3}, "r²SCAN against HSE06": {"on_each_member's_sign": {"agree": 4, "disagree": 0}, "on_each_pair's_order": {"agree": 6, "disagree": 0}, "mean_difference": -17.1, "mean_absolute_difference_as_percent_of_the_mean_size": 10.8, "mean_absolute_difference_in_changes_between_members_as_percent_of_their_mean_size": 20.2}, "PBEsol against HSE06": {"on_each_member's_sign": {"agree": 4, "disagree": 0}, "on_each_pair's_order": {"agree": 6, "disagree": 0}, "mean_difference": 19.8, "mean_absolute_difference_as_percent_of_the_mean_size": 12.5, "mean_absolute_difference_in_changes_between_members_as_percent_of_their_mean_size": 29.2}}}]}